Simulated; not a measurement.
{"reaction": "TiBr4 + BH3 → TiHBr3 + BH2Br", "what": "Exchange of ligands in the gas: Br on Ti changes places with H on the B of BH3.", "about": "One reaction of two uncharged molecules in the gas. The first is a precursor for atomic layer or chemical vapour deposition, a fragment of one or the product of its earlier exchanges, and the other a co-reactant, etchant, by-product or radical that it may meet. Such reactions run where doses overlap, and are only analogues of those on a surface. The reaction was listed by rule, so the same pair may react faster in another way, and its molecules may never have been made. Each is taken as a monomer, though some, such as BH3 and many of Al's, dimerise. Formulas show which atoms are joined, and no multiple bonds.", "method": {"program": "PySCF 2.15.1, in Gaussian basis sets with density fitting. Elements beyond Kr have scalar-relativistic core potentials, and lighter ones no relativity.", "search": "The learned potential OrbMol-v2 searched each molecule's shapes, conformers and spins. It sought the path from random guesses with the bonds half made, and by drawing the free molecules together, and followed each saddle down on both sides. Isomers of one complex are taken to interconvert freely.", "structures": "The lowest few forms of each molecule and the lowest path's saddles were relaxed in ωB97X-D3(BJ), in def2-TZVP with def2-SVP on C and H. So were that path's intermediates, and the reactants' complex and the deepest one where the potential binds them by over 34 kJ/mol, in one whole spin. That functional also gave the harmonic vibrations (by finite differences), the dipoles, the Mayer bond orders and the Hirshfeld charges, whose free atoms are spherical, spin-restricted Hartree–Fock ones.", "energies": "Single points on those structures in def2-TZVPD, with no counterpoise correction. ωB97M-V is the main method, and each molecule has the spin that is lowest in it. Open shells are unrestricted, and so is a singlet saddle, pair's complex or molecule with a partly filled d shell, where ωB97X-D3(BJ) finds that lower. Those states were tested for stability only in that functional, from which the others start. The d⁰ molecules of Cr, Ru and Os were tested too, unless a doubt says otherwise, but are taken as open shells only where all four functionals prefer that by 8 kJ/mol or more, since exact exchange favours it. Other singlet molecules are restricted and untested. r²SCAN has no exact exchange, and usually puts barriers too low. Spin–orbit coupling is left out, but for the levels of free O, OH and halogen atoms, which are from separate first-order PBE0 runs in our DFT code.", "CCSD(T)": "On restricted Hartree–Fock orbitals with a frozen core, in def2-TZVPP, plus MP2's change on going to def2-QZVPP. It isn't extrapolated to a complete basis. Transition metals' outer s and p shells, and the d shells of Ga to Br and In to I, are correlated in these valence bases with no counterpoise correction, which overbinds their saddles and complexes (by up to 26 kJ/mol, or 39%, in a few tests in MP2).", "thermal_terms": "Ideal gases at 1 bar, of rigid rotors with unscaled harmonic vibrations, each in one conformer. The entropy of modes under about 100 cm⁻¹ is damped by Grimme's formula. All the methods share these terms.", "rates": "Transition-state theory from the free reactants over each saddle, with Eckart's tunnelling. That is in series with their meeting, as hard spheres 5 Å across, and with the products' parting, by detailed balance with such a meeting (or for a single product, with its falling apart at kT/h). They're forward rates, in the limit of high pressure, with any complex in a steady state. An error of 10 kJ/mol changes one eightfold at 300 °C. The shared entropies' error can be tenfold too, and isn't in the spread."}, "known_errors": ["Against measurements on small molecules, ωB97M-V missed three of our five marks. Its reaction enthalpies are off by 7 kJ/mol on average (8%) in 27 cases with no transition metal, which passed, and by 20 (24%) in 14 with one, which missed. Its 16 rates of abstraction are off threefold on average, which passed. Its 12 other rates are off twentyfold, and their changes between like cases by 106%, which missed. The worst are its only two of transition metals: Ti(NMe2)4 with NH3 is ten million times too slow, for no known reason, and Fe(CO)4 with H2, which changes spin, 20,000 times too fast. Its 20 activation energies are off by 7 kJ/mol (42%), which missed. In that order CCSD(T), which lacks that Ti case, is off by 6%, 16%, elevenfold, eightfold and 21%. Four more cases have no calculated rate. Nearly all the rates are of silanes and germanes, and none is of Mo, W, Ru, Rh or Ir, nor of an exchange between centres, a silylation, an addition to an oxo or a transfer of O.", "In 47 random cases with a rate, most of them small, a separate search from other random starts gave one over ten times higher in 1 (2%), by 300,000 times, and over ten times lower in 2.", "DFT refines only the potential's lowest saddle for a stage, unless that fails. "], "molecules": {"TiBr4": {"spin": "singlet", "reacting_bonds": ["Ti–Br 2.30 Å, order 1.24"], "dipole_D": 0.0, "symmetry_number": 12}, "BH3": {"spin": "singlet", "reacting_bonds": ["B–H 1.20 Å, order 0.98"], "charges_e": ["B +0.18"], "dipole_D": 0.0, "symmetry_number": 6}, "TiHBr3": {"spin": "singlet", "reacting_bonds": ["Ti–H 1.65 Å, order 0.97"], "dipole_D": 0.13, "symmetry_number": 3}, "BH2Br": {"spin": "singlet", "reacting_bonds": ["B–Br 1.89 Å, order 1.34"], "charges_e": ["B +0.15"], "dipole_D": 0.66, "symmetry_number": 2}}, "reaction_enthalpy_at_298_K_kJ_mol": {"ωB97M-V": 73.3, "PW6B95-D3(BJ)": 87.0, "PBE0-D3(BJ)": 85.4, "r²SCAN-D4": 95.4, "CCSD(T)": 89.8, "range": "22.1 kJ/mol, 26% of their mean size", "signs": "agree"}, "of_which_zero_point_kJ_mol": -0.5, "reaction_entropy_at_298_K_J_mol_K": 35.3, "ωB97M-V_reaction_free_energy_at_1_bar_kJ_mol": {"100 °C": 59.8, "200 °C": 55.7, "300 °C": 51.5, "400 °C": 47.3}, "paths": [{"whole_spin": "singlet", "tries": 64, "path": "The lowest found. A lower one may exist.", "stages": [{"no_barrier": "On the potential the free reactants can fall together into an intermediate with both the old and the new bonds with no barrier. ωB97X-D3(BJ) single points at 16 places on that approach, from +1 to -57 kJ/mol over those molecules in their lowest spins, show none over 4 kJ/mol, though one between two of them wouldn't show, and that functional and basis tend to bind more than ωB97M-V does."}, {"no_barrier": "On the potential the free products can fall together into an intermediate with both the old and the new bonds with no barrier. ωB97X-D3(BJ) single points at 26 places on that approach, from +1 to -177 kJ/mol over those molecules in their lowest spins, show none over 4 kJ/mol, though one between two of them wouldn't show, and that functional and basis tend to bind more than ωB97M-V does."}], "lowest_complexes_found": [{"what": "an intermediate with both the old and the new bonds", "enthalpy_over_the_free_reactants_at_298_K_kJ_mol": {"ωB97M-V": -59.0, "PW6B95-D3(BJ)": -73.6, "PBE0-D3(BJ)": -78.0, "r²SCAN-D4": -66.5, "range": "19.0 kJ/mol, 27% of their mean size", "signs": "agree"}, "entropy_at_298_K_J_mol_K": -138.5, "parting": ["Ti–Br 2.62 Å, order 0.53", "B–H 1.25 Å, order 0.70"], "forming": ["Ti–H 1.97 Å, order 0.26", "B–Br 2.04 Å, order 0.88"], "other_bonds_between_the_two": ["Ti–B 2.24 Å, order 0.46", "Ti–H 1.97 Å, order 0.26"], "charge_on_the_first_reactants_atoms_e": 0.1}]}], "rates": {"no_saddle": "The methods enter only by the reaction's free energy, so their agreement says nothing of the rate's error.", "°C": [100, 200, 300, 400], "log10_rate_constant_cm3_per_molecule_and_s": {"ωB97M-V": [-17.9, -15.7, -14.2, -13.1], "PW6B95-D3(BJ)": [-19.9, -17.2, -15.4, -14.2], "PBE0-D3(BJ)": [-19.6, -17.0, -15.3, -14.1], "r²SCAN-D4": [-21.0, -18.1, -16.2, -14.8], "CCSD(T)": [-20.3, -17.5, -15.7, -14.4], "range": [3.1, 2.4, 2.0, 1.7]}, "ωB97M-V_log10_chance_per_collision": [-8.7, -6.5, -5.1, -4.0], "ωB97M-V_limited_at_300_°C_by": "the products' parting, so this is only a ceiling, and the need to line up can make the real rate far lower"}, "run_times": ["search over shapes, conformers and spins, with the learned potential OrbMol-v2, 4 runs (4 to 5 atoms): 12 to 21 s each on 4 vCPUs (AMD EPYC, Intel Xeon).", "ωB97X-D3(BJ) relaxations and vibrations, and single points in four functionals, in PySCF, 2 runs (5 atoms): 195 to 581 s each on 8 vCPUs (AMD EPYC).", "ωB97X-D3(BJ) relaxations and vibrations, and single points in four functionals, in PySCF, 2 runs (4 atoms): 14 to 43 s each on 4 vCPUs (AMD EPYC).", "search for a reaction's path, with the learned potential OrbMol-v2 (9 atoms): 198 s on 16 vCPUs (AMD EPYC).", "ωB97X-D3(BJ) single points along a path, in PySCF, 2 runs (9 atoms): 386 to 525 s each on 8 vCPUs (AMD EPYC).", "ωB97X-D3(BJ) relaxation of a complex, its vibrations, and single points in four functionals, in PySCF (9 atoms): 1,136 s on 8 vCPUs (AMD EPYC).", "CCSD(T) in a triple-zeta basis, and MP2 in that and a quadruple-zeta one, in PySCF, 2 runs (5 atoms): 428 to 996 s each on 16 vCPUs (AMD EPYC).", "CCSD(T) in a triple-zeta basis, and MP2 in that and a quadruple-zeta one, in PySCF, 2 runs (4 atoms): 5 to 48 s each on 4 vCPUs (AMD EPYC)."]}